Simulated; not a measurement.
{"reaction": "SiH3N(CH3)2 + HCl → SiH3Cl + HN(CH3)2", "what": "Protolysis in the gas: the Cl of HCl takes the place of N(CH3)2 on Si, and that leaves with its H.", "about": "One reaction of two uncharged molecules in the gas. The first is a precursor for atomic layer or chemical vapour deposition, a fragment of one or the product of its earlier exchanges, and the other a co-reactant, etchant, by-product or radical that it may meet. Such reactions run where doses overlap, and are only analogues of those on a surface. The reaction was listed by rule, so the same pair may react faster in another way, and its molecules may never have been made. Each is taken as a monomer, though some, such as BH3 and many of Al's, dimerise. Formulas show which atoms are joined, and no multiple bonds.", "method": {"program": "PySCF 2.15.1, in Gaussian basis sets with density fitting. Elements beyond Kr have scalar-relativistic core potentials, and lighter ones no relativity.", "search": "The learned potential OrbMol-v2 searched each molecule's shapes, conformers and spins. It sought the path from random guesses with the bonds half made, and by drawing the free molecules together, and followed each saddle down on both sides. Isomers of one complex are taken to interconvert freely.", "structures": "The lowest few forms of each molecule and the lowest path's saddles were relaxed in ωB97X-D3(BJ), in def2-TZVP with def2-SVP on C and H. So were that path's intermediates, and the reactants' complex and the deepest one where the potential binds them by over 34 kJ/mol, in one whole spin. That functional also gave the harmonic vibrations (by finite differences), the dipoles, the Mayer bond orders and the Hirshfeld charges, whose free atoms are spherical, spin-restricted Hartree–Fock ones.", "energies": "Single points on those structures in def2-TZVPD, with no counterpoise correction. ωB97M-V is the main method, and each molecule has the spin that is lowest in it. Open shells are unrestricted, and so is a singlet saddle, pair's complex or molecule with a partly filled d shell, where ωB97X-D3(BJ) finds that lower. Those states were tested for stability only in that functional, from which the others start. The d⁰ molecules of Cr, Ru and Os were tested too, unless a doubt says otherwise, but are taken as open shells only where all four functionals prefer that by 8 kJ/mol or more, since exact exchange favours it. Other singlet molecules are restricted and untested. r²SCAN has no exact exchange, and usually puts barriers too low. Spin–orbit coupling is left out, but for the levels of free O, OH and halogen atoms, which are from separate first-order PBE0 runs in our DFT code.", "CCSD(T)": "On restricted Hartree–Fock orbitals with a frozen core, in def2-TZVPP, plus MP2's change on going to def2-QZVPP. It isn't extrapolated to a complete basis. Transition metals' outer s and p shells, and the d shells of Ga to Br and In to I, are correlated in these valence bases with no counterpoise correction, which overbinds their saddles and complexes (by up to 26 kJ/mol, or 39%, in a few tests in MP2).", "thermal_terms": "Ideal gases at 1 bar, of rigid rotors with unscaled harmonic vibrations, each in one conformer. The entropy of modes under about 100 cm⁻¹ is damped by Grimme's formula. All the methods share these terms.", "rates": "Transition-state theory from the free reactants over each saddle, with Eckart's tunnelling. That is in series with their meeting, as hard spheres 5 Å across, and with the products' parting, by detailed balance with such a meeting (or for a single product, with its falling apart at kT/h). They're forward rates, in the limit of high pressure, with any complex in a steady state. An error of 10 kJ/mol changes one eightfold at 300 °C. The shared entropies' error can be tenfold too, and isn't in the spread."}, "known_errors": ["Against measurements on small molecules, ωB97M-V missed three of our five marks. Its reaction enthalpies are off by 7 kJ/mol on average (8%) in 27 cases with no transition metal, which passed, and by 20 (24%) in 14 with one, which missed. Its 16 rates of abstraction are off threefold on average, which passed. Its 12 other rates are off twentyfold, and their changes between like cases by 106%, which missed. The worst are its only two of transition metals: Ti(NMe2)4 with NH3 is ten million times too slow, for no known reason, and Fe(CO)4 with H2, which changes spin, 20,000 times too fast. Its 20 activation energies are off by 7 kJ/mol (42%), which missed. In that order CCSD(T), which lacks that Ti case, is off by 6%, 16%, elevenfold, eightfold and 21%. Four more cases have no calculated rate. Nearly all the rates are of silanes and germanes, and none is of Mo, W, Ru, Rh or Ir, nor of an exchange between centres, a silylation, an addition to an oxo or a transfer of O.", "In 47 random cases with a rate, most of them small, a separate search from other random starts gave one over ten times higher in 1 (2%), by 300,000 times, and over ten times lower in 2.", "DFT refines only the potential's lowest saddle for a stage, unless that fails. "], "molecules": {"SiH3N(CH3)2": {"spin": "singlet", "reacting_bonds": ["Si–N 1.72 Å, order 1.11"], "charges_e": ["Si +0.34"], "dipole_D": 1.06, "symmetry_number": 1}, "HCl": {"spin": "singlet", "reacting_bonds": ["H–Cl 1.28 Å, order 0.99"], "dipole_D": 1.26, "symmetry_number": 1}, "SiH3Cl": {"spin": "singlet", "reacting_bonds": ["Si–Cl 2.05 Å, order 1.13"], "charges_e": ["Si +0.34"], "dipole_D": 1.34, "symmetry_number": 3}, "HN(CH3)2": {"spin": "singlet", "reacting_bonds": ["H–N 1.01 Å, order 0.98"], "dipole_D": 1.07, "symmetry_number": 1}}, "reaction_enthalpy_at_298_K_kJ_mol": {"ωB97M-V": -39.6, "PW6B95-D3(BJ)": -42.2, "PBE0-D3(BJ)": -42.1, "r²SCAN-D4": -42.3, "CCSD(T)": -37.7, "range": "4.6 kJ/mol, 11% of their mean size", "signs": "agree"}, "of_which_zero_point_kJ_mol": 12.2, "reaction_entropy_at_298_K_J_mol_K": 8.3, "ωB97M-V_reaction_free_energy_at_1_bar_kJ_mol": {"100 °C": -42.8, "200 °C": -43.5, "300 °C": -44.1, "400 °C": -44.6}, "paths": [{"whole_spin": "singlet", "tries": 128, "path": "The lowest found. A lower one may exist.", "stages": [{"saddle_between": "the reactants' complex and the products' complex, by descents in DFT", "imaginary_mode_cm-1": "42i", "enthalpy_over_the_free_reactants_at_298_K_kJ_mol": {"ωB97M-V": -23.8, "PW6B95-D3(BJ)": -19.6, "PBE0-D3(BJ)": -32.0, "r²SCAN-D4": -33.9, "CCSD(T)": -21.3, "range": "14.3 kJ/mol, 55% of their mean size", "signs": "agree"}, "of_which_zero_point_kJ_mol": 14.1, "entropy_at_298_K_J_mol_K": -156.1, "parting": ["Si–N 1.82 Å, order 0.85", "H–Cl 1.73 Å, order 0.47"], "forming": ["Si–Cl 3.18 Å, order 0.14", "H–N 1.13 Å, order 0.64"], "charge_on_the_first_reactants_atoms_e": 0.41, "structure_Å": "C 0.00 0.00 0.00; H 1.08 0.13 -0.16; H -0.22 0.14 1.07; H -0.30 -1.01 -0.31; N -0.74 1.02 -0.77; C -0.40 1.04 -2.20; H -0.73 0.12 -2.70; H -0.89 1.91 -2.67; H 0.69 1.15 -2.32; Si -2.53 1.00 -0.46; H -2.75 1.02 1.00; H -2.95 -0.33 -1.01; H -3.15 2.08 -1.23; Cl -0.86 3.55 0.44; H -0.54 2.04 -0.32"}], "lowest_complexes_found": [{"what": "the reactants' complex", "enthalpy_over_the_free_reactants_at_298_K_kJ_mol": {"ωB97M-V": -30.2, "PW6B95-D3(BJ)": -27.5, "PBE0-D3(BJ)": -38.7, "r²SCAN-D4": -41.3, "range": "13.8 kJ/mol, 40% of their mean size", "signs": "agree"}, "entropy_at_298_K_J_mol_K": -130.8, "parting": ["Si–N 1.75 Å, order 0.99", "H–Cl 1.35 Å, order 0.85"], "forming": ["Si–Cl 3.91 Å, order 0.02", "H–N 1.64 Å, order 0.13"], "charge_on_the_first_reactants_atoms_e": 0.16}]}], "rates": {"°C": [100, 200, 300, 400], "log10_rate_constant_cm3_per_molecule_and_s": {"ωB97M-V": [-11.3, -11.8, -12.2, -12.4], "PW6B95-D3(BJ)": [-11.8, -12.3, -12.5, -12.7], "PBE0-D3(BJ)": [-10.2, -10.9, -11.4, -11.7], "r²SCAN-D4": [-10.0, -10.7, -11.2, -11.6], "CCSD(T)": [-11.6, -12.1, -12.4, -12.6], "range": [1.8, 1.6, 1.3, 1.1]}, "ωB97M-V_log10_chance_per_collision": [-1.9, -2.5, -2.9, -3.2], "ωB97M-V_limited_at_300_°C_by": "a saddle", "ωB97M-V_tunnelling_factor_at_the_highest_saddle": [1.0, 1.0, 1.0, 1.0]}, "doubts": ["Some of these results are doubtful; see the notes after them."], "notes_on_the_results": {"doubts": ["Its highest saddle lies below the free reactants in electronic energy, where transition-state theory overstates the rate. No barrier was sought on the way into the complex before it."]}, "run_times": ["search over shapes, conformers and spins, with the learned potential OrbMol-v2, 4 runs (2 to 13 atoms): 10 to 25 s each on 4 vCPUs (AMD EPYC).", "ωB97X-D3(BJ) relaxations and vibrations, and single points in four functionals, in PySCF, 4 runs (2 to 13 atoms): 8 to 245 s each on 4 vCPUs (AMD EPYC).", "search for a reaction's path, with the learned potential OrbMol-v2, 2 runs (15 atoms): 381 to 572 s each on 16 vCPUs (AMD EPYC).", "ωB97X-D3(BJ) saddle search and vibrations, and single points in four functionals, in PySCF (15 atoms): 1,017 s on 8 vCPUs (AMD EPYC).", "ωB97X-D3(BJ) relaxation of a complex, its vibrations, and single points in four functionals, in PySCF (15 atoms): 364 s on 8 vCPUs (AMD EPYC).", "CCSD(T) in a triple-zeta basis, and MP2 in that and a quadruple-zeta one, in PySCF (15 atoms): 897 s on 16 vCPUs (AMD EPYC).", "CCSD(T) in a triple-zeta basis, and MP2 in that and a quadruple-zeta one, in PySCF (13 atoms): 349 s on 8 vCPUs (AMD EPYC).", "CCSD(T) in a triple-zeta basis, and MP2 in that and a quadruple-zeta one, in PySCF, 3 runs (2 to 10 atoms): 4 to 91 s each on 4 vCPUs (AMD EPYC)."]}